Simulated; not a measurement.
{"formula": "Y2TiMoO8", "space_group": "I-4", "property": "lattice thermal conductivity", "of": {"temperature_K": 300}, "method": {"name": "harmonic phonons by finite displacements in r²SCAN", "program": "Our DFT code for the forces and phonopy 4.13 for the interpolation, with our own scripts for the force constants and sums", "known_error": "In our tests of r²SCAN, 11 of 136 crystals with a measured structure had an imaginary mode, and in 7 crystals whose lowest mode was at 20i to 73i cm⁻¹, VASP's lay within 9 cm⁻¹ of it."}, "notes": ["Wavevectors q are in the reciprocal axes of the conventional cell.", "The remaining notes are on the crystal's structure and ground state.", "The gap in r²SCAN is typically 20 to 30% too narrow, by our tests."], "values": {"conductivity_W_per_m_K": null}, "structure": {"cell": {"a": 5.138, "c": 11.02}, "sites": [["Y", "2a", 0, 0, 0], ["Y", "2c", 0, 0.5, 0.25], ["Ti", "2b", 0, 0, 0.5], ["Mo", "2d", 0, 0.5, 0.75], ["O", "8g", 0.1613, 0.2517, 0.834], ["O", "8g", 0.1695, 0.7467, 0.4114]], "relaxed_in": "r²SCAN", "starting_structure": "a guess, made by putting other elements into another crystal's structure, and relaxing or resizing it with learned potentials"}, "ground_state": {"method": "r²SCAN", "program": "our DFT code", "energy_above_hull_meV_per_atom": 0, "magnetic_order": "none"}, "notes_on_the_results": {"notes": ["No conductivity was calculated, since the Boltzmann equation needs every phonon to be real.", "There are imaginary modes at 1 of the 4 wavevectors that were calculated. The lowest calculated mode is 20i cm⁻¹ at q = (1/2, 0, 1/2). It has 41% of its kinetic energy on Mo, 37% on O and 16% on Y. O moves furthest. So the crystal would probably distort at 0 K, unless zero-point motion prevents it. Heat can make such a structure stable, which harmonic phonons can't show. The interpolation between the waves goes down to 42i cm⁻¹, which may be its own error."]}, "run_times": {"this_property": ["Our DFT code, r²SCAN single point, 21 runs (12 atoms, 128 k-points): 14 to 26 s each on 4 vCPUs (AMD EPYC), summing to 7.1 min.", "Our DFT code, r²SCAN single point, 64 runs (24 atoms, 64 k-points): 9 to 17 s each on 16 vCPUs, summing to 14 min.", "Our DFT code, r²SCAN DFPT permittivity and Born charges with their ground state (12 atoms, 128 k-points, further k-points of its own for the field's response): 11 s on 16 vCPUs (AMD EPYC).", "phonopy, phonon spectrum and thermal properties from given force constants (12 atoms): 7 s on 4 vCPUs (AMD EPYC).", "phonopy, phonon density of states from given force constants (12 atoms): 5 s on 4 vCPUs (AMD EPYC).", "Together these used 4.2 vCPU-hours."]}}